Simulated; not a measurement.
{"material": "Pnma Ca₂GeO₄(100) on F-43m LiZnN(100)", "family": "junctions of semiconductors and insulators", "design": {"substrate": "LiZnN", "film": "Ca2GeO4", "fit": 1}, "method": "One abrupt interface between two stoichiometric slabs in vacuum, at 0 K, with the film strained to the substrate. Indices are on the axes of each space group's standard setting. Each crystal was relaxed beforehand in r²SCAN+rVV10 in VASP. The learned potential PET-MAD ranked its faces and endings, and with D3 chose the arrangement, and but for magnetic metals and some other magnets set the film's thinning and inner displacements and each slab's far face, which DFT holds as they are. r²SCAN+rVV10 in our DFT code (PAW, 480 eV, dipole correction) relaxed up to 6 Å on each side of the interface, and the same atoms of each slab alone, for up to three pairs of endings. The values are those of the pair with the highest work of separation less the cost of its two cuts, which is the potential's less what the bare slabs gain in DFT. Band edges are those of the unstrained bulk crystals in HSE06, plus any spin–orbit shift from r²SCAN in VASP, lined up by the atoms' potentials in each slab's middle, and followed to the interface along any field there.", "check_against_measurements": {"summary": "The valence offsets were compared with published measurements on 103 pairs, whatever face was measured, and the conduction offsets on 40, many of them derived from measured gaps. They were 0.91 and 0.93 eV off (root mean square). Half of the valence offsets were within 0.38 eV, but 19 missed by over 1 eV, and the worst by 3.9 eV. Sorted afterwards, those with a face that is said to be made neutral by a partly filled plane, or with a warning of a field, did no better than predicting no change, and those with a gap of over 6 eV were about 1.2 eV off. The work and the dipole are unchecked. About a fifth of the library was added after this comparison: most of its magnets, ordered alloys and semimetals, every crystal of over 24 atoms, and those with Pr, Nd or a noble gas.", "properties": {"valence offset": {"bar": "missed, with a mean error in a change of 0.92 eV, against a bar of 0.35 and 1.76 for predicting no change", "least_change_taken_as_resolved": "0.95 eV"}, "conduction offset": {"bar": "missed, with a mean error in a change of 0.70 eV, against a bar of 0.35 and 1.42 for predicting no change", "least_change_taken_as_resolved": "0.95 eV"}}}, "known_limit": "Our DFT code often warns that a k-mesh, which is shifted off Γ, lacks the crystal's symmetry. For 107 bulk crystals with that warning, the HSE06 gaps were within 0.1 eV of VASP's. Its effect on the slabs is untested.", "warnings": ["Only those faces of Ca₂GeO₄ that have small cells were tried, so it may have one of lower energy.", "Nothing tests how far the two crystals would react in time, or whether this interface could be grown. Other faces, endings or oxygen contents can give very different values."], "caution": "Some of these results are doubtful; see the notes after them.", "substrate": {"formula": "LiZnN", "space_group": "F-43m", "lattice_lengths_A": [4.86, 4.86, 4.86], "face": "(100)", "cells_in_the_ending": 2, "outer_planes_before_relaxing": "LiZn, N₂ at 1.2 Å, Li₂Zn₂ at 2.4 Å", "on_the_relaxed_bare_face": "each element's outermost atom lies at a depth of 0.0 Å for Zn, 0.4 Å for N and 0.5 Å for Li", "hse06_gap_eV": 1.9, "r2scan_rvv10_gap_without_spin_orbit_coupling_eV": 1.03, "spin_orbit_coupling_included": true, "bare_ionisation_energy_eV": 4.58, "bare_electron_affinity_eV": 2.68}, "film": {"formula": "Ca2GeO4", "space_group": "Pnma", "lattice_lengths_A": [11.354, 6.769, 5.237], "face": "(100)", "cells_in_the_ending": 1, "outer_planes_before_relaxing": "Ca, O₂ at 0.6 Å, GeO at 1.4 Å, O at 2.0 Å", "on_the_relaxed_bare_face": "each element's outermost atom lies at a depth of 0.0 Å for Ca, 0.4 Å for O and 1.1 Å for Ge", "note": "The lattice lengths are the unstrained crystal's, and the bare levels the strained film's.", "hse06_gap_eV": 5.45, "r2scan_rvv10_gap_without_spin_orbit_coupling_eV": 4.23, "spin_orbit_coupling_included": true, "bare_ionisation_energy_eV": 5.65, "bare_electron_affinity_eV": 0.2}, "fit": "2 cells of Ca₂GeO₄(100) on 6 of LiZnN(100), with [010] along [011], in 70.9 Å² and 274 atoms; the film is strained by +1.5% and −1.6% in the plane and +0.1% along its normal", "values": {"valence_offset_eV": -3.57, "conduction_offset_eV": -0.02, "work_of_separation_J_per_m2": 1.26, "shortest_distance_across_A": 1.84, "interface_dipole_eV": -2.5, "alignment": "between types I and II, as the two conduction edges are nearly level"}, "standard_errors": {}, "definitions": {"valence_offset_eV": "The film's valence edge less the substrate's.", "conduction_offset_eV": "The film's conduction edge less the substrate's.", "work_of_separation_J_per_m2": "The energy to part the interface into two relaxed slabs, with the film still strained.", "shortest_distance_across_A": "The shortest distance between an atom of the substrate and one of the film.", "interface_dipole_eV": "How far joining raises the film's levels against the substrate's, from where a common vacuum level puts them."}, "search": ["the learned potential PET-MAD, with D3's dispersion, relaxed 32 placings, and has a work of separation of 1.44 J/m² for this one", "LiZnN(100) is made neutral by a partly filled outer plane, and ends, before relaxing and in 2 cells of its face, in LiZn, N₂ at 1.2 Å, Li₂Zn₂ at 2.4 Å", "Ca₂GeO₄ ends, before relaxing and in one cell of its face, in Ca, O₂ at 0.6 Å, GeO at 1.4 Å, O at 2.0 Å"], "other_endings": [], "bonding": "shortest distance across 1.84 Å (O–Li, the film's atom first); contacts within 1.17 times their covalent radii and 0.7 Å of both atoms' shortest: O–Li 4.2 per nm² at 1.84–2.10 Å, O–Zn 2.8 per nm² at 2.01–2.04 Å, Ca–N 4.2 per nm² at 2.22–2.41 Å, Ca–Li 1.4 per nm² at 2.86 Å", "structure": {"cell_A": [[-6.873, 0.0, 0.0], [0.0, -10.309, 0.0], [0.0, 0.0, 57.6]], "symbols": "Li Zn N N Li Zn Li Zn N N Li Zn Li Zn N N Li Zn Li Zn N N Li Zn Li Zn N N Li Zn Li Zn N N Li Zn Li Zn N N Li Zn Li Zn N N Li Zn Li Zn N N Li Zn Li Zn N N Li Zn Li Zn N N Li Zn Li Zn N N Li Zn Li Zn N N Li Zn Li Zn N N Li Zn Li Zn N N Li Zn Li Zn N N Li Zn Li Zn N N Li Zn Li Zn N N Li Zn Li Zn N N Li Zn Li Zn N N Li Zn Li Zn N N Li Zn Li Zn N N Li Zn Li Zn N N Li Zn Li Zn N N Li Zn Li Zn N N Li Zn Li Zn N N Li Zn Li Zn N N Li Zn Ca O O Ge O O Ca Ca O O Ge O O Ca Ca O O Ge O O Ca Ca O O Ge O O Ca Ca O O Ge O O Ca Ca O O Ge O O Ca Ca O O Ge O O Ca Ca O O Ge O O Ca Ca O O Ge O O Ca Ca O O Ge O O Ca Ca O O Ge O O Ca Ca O O Ge O O Ca Ca O O Ge O O Ca Ca O O Ge O O Ca Ca O O Ge O O Ca Ca O O Ge O O Ca", "substrate_atoms": 162, "positions_from_the_learned_potential_A": [[-2.58, -5.15, 6.79], [-6.84, -6.88, 7.07], [-1.73, -6.87, 7.66], [-5.16, -6.87, 7.83], [-6.68, -6.87, 9.31], [-5.08, -5.15, 8.81], [-3.4, -6.87, 8.74], [-1.6, -5.15, 8.99], [-6.86, -5.15, 10.27], [-3.39, -5.15, 10.12], [-5.14, -5.15, 11.35], [-3.42, -6.87, 11.32], [-1.72, -5.16, 11.41], [-0.0, -6.87, 11.52], [-5.15, -6.87, 12.62], [-1.72, -6.87, 12.62], [-3.44, -3.44, 13.84], [-1.72, -5.15, 13.84], [-0.0, -3.44, 13.84], [-5.15, -5.15, 13.84], [-3.44, -5.15, 15.05], [0.0, -5.15, 15.05], [-1.72, -5.15, 16.27], [0.0, -3.44, 16.27], [-5.15, -5.15, 16.27], [-3.44, -3.44, 16.27], [-1.72, -3.44, 17.48], [-5.15, -3.44, 17.48], [0.0, -6.87, 18.7], [-5.15, -5.15, 18.7], [-3.44, -6.87, 18.7], [-1.72, -5.15, 18.7], [0.0, -5.15, 19.91], [-3.44, -5.15, 19.91], [-5.15, -5.15, 21.13], [-3.44, -6.87, 21.13], [-1.72, -5.15, 21.13], [0.0, -6.87, 21.13], [-5.15, -6.87, 22.34], [-1.72, -6.87, 22.34], [-3.46, -6.87, 23.57], [-1.71, -5.18, 23.53], [-6.87, -6.88, 23.63], [-5.18, -5.16, 23.63], [-3.43, -5.14, 24.75], [-0.02, -5.17, 24.81], [-1.78, -4.9, 25.8], [-6.81, -6.91, 26.14], [-5.14, -5.22, 26.33], [-3.47, -6.88, 26.04], [-1.77, -7.05, 27.3], [-5.1, -6.89, 27.31], [-3.56, -6.44, 28.51], [-1.18, -5.37, 28.03], [-2.58, -1.72, 6.79], [-6.84, -3.44, 7.07], [-1.73, -3.43, 7.66], [-5.16, -3.44, 7.83], [-6.68, -3.44, 9.31], [-5.08, -1.72, 8.81], [-3.4, -3.44, 8.74], [-1.6, -1.72, 8.99], [-6.86, -1.72, 10.27], [-3.39, -1.72, 10.12], [-5.14, -1.72, 11.35], [-3.42, -3.44, 11.32], [-1.72, -1.72, 11.41], [-0.0, -3.44, 11.52], [-5.15, -3.44, 12.62], [-1.72, -3.44, 12.62], [-3.44, -0.0, 13.84], [-1.72, -1.72, 13.84], [-0.0, -0.0, 13.84], [-5.15, -1.72, 13.84], [-3.44, -1.72, 15.05], [0.0, -1.72, 15.05], [-1.72, -1.72, 16.27], [0.0, -0.0, 16.27], [-5.15, -1.72, 16.27], [-3.44, -0.0, 16.27], [-1.72, -0.0, 17.48], [-5.15, -0.0, 17.48], [0.0, -3.44, 18.7], [-5.15, -1.72, 18.7], [-3.44, -3.44, 18.7], [-1.72, -1.72, 18.7], [0.0, -1.72, 19.91], [-3.44, -1.72, 19.91], [-5.15, -1.72, 21.13], [-3.44, -3.44, 21.13], [-1.72, -1.72, 21.13], [0.0, -3.44, 21.13], [-5.15, -3.44, 22.34], [-1.72, -3.44, 22.34], [-3.41, -3.44, 23.44], [-1.68, -1.71, 23.5], [-0.01, -3.45, 23.58], [-5.19, -1.7, 23.64], [-3.39, -1.7, 24.63], [-0.04, -1.72, 24.76], [-1.75, -1.77, 25.82], [-6.72, -3.39, 26.04], [-5.3, -1.66, 27.12], [-3.8, -3.29, 25.69], [-1.53, -3.55, 27.27], [-5.04, -3.47, 27.15], [-3.35, -3.86, 27.94], [-1.57, -1.84, 28.17], [-2.58, -8.59, 6.79], [-6.84, -0.0, 7.07], [-1.73, -10.31, 7.66], [-5.16, -10.31, 7.83], [-6.68, -10.31, 9.31], [-5.08, -8.59, 8.81], [-3.4, -10.31, 8.74], [-1.6, -8.59, 8.99], [-6.86, -8.59, 10.27], [-3.39, -8.59, 10.12], [-5.14, -8.59, 11.35], [-3.42, -0.0, 11.32], [-1.72, -8.59, 11.41], [-0.0, -0.0, 11.52], [-5.15, 0.0, 12.62], [-1.72, 0.0, 12.62], [-3.44, -6.87, 13.84], [-1.72, -8.59, 13.84], [-0.0, -6.87, 13.84], [-5.15, -8.59, 13.84], [-3.44, -8.59, 15.05], [0.0, -8.59, 15.05], [-1.72, -8.59, 16.27], [-6.87, -6.87, 16.27], [-5.15, -8.59, 16.27], [-3.44, -6.87, 16.27], [-1.72, -6.87, 17.48], [-5.15, -6.87, 17.48], [0.0, 0.0, 18.7], [-5.15, -8.59, 18.7], [-3.44, 0.0, 18.7], [-1.72, -8.59, 18.7], [0.0, -8.59, 19.91], [-3.44, -8.59, 19.91], [-5.15, -8.59, 21.13], [-3.44, 0.0, 21.13], [-1.72, -8.59, 21.13], [0.0, 0.0, 21.13], [-5.15, 0.0, 22.34], [-1.72, 0.0, 22.34], [-3.43, -10.3, 23.52], [-1.72, -8.58, 23.52], [-0.01, -10.29, 23.6], [-5.17, -8.59, 23.61], [-3.44, -8.59, 24.75], [-0.03, -8.59, 24.8], [-1.77, -8.67, 25.79], [-6.78, -0.05, 26.06], [-5.11, -8.55, 26.15], [-3.64, -0.1, 25.91], [-1.85, -0.2, 27.15], [-5.16, -10.16, 27.21], [-3.62, -0.13, 28.3], [-1.56, -8.82, 28.04], [-2.22, -1.15, 50.81], [-4.17, -2.01, 50.44], [-0.28, -2.01, 50.45], [-5.66, -1.37, 49.75], [-5.66, -9.97, 49.53], [-2.22, -10.12, 49.14], [-0.45, -8.72, 48.63], [-3.99, -8.72, 48.63], [-5.66, -2.12, 48.11], [-2.22, -2.32, 47.64], [-2.22, -0.59, 47.51], [-3.62, -10.15, 46.75], [-0.82, -10.15, 46.75], [-5.66, -0.9, 46.18], [-2.23, -3.46, 45.49], [-4.26, -2.41, 44.86], [-0.2, -2.39, 44.85], [-5.67, -3.15, 44.08], [-5.64, -10.04, 44.03], [-2.22, -9.76, 43.52], [-0.5, -0.93, 42.98], [-3.94, -0.94, 42.99], [-5.67, -2.41, 42.45], [-2.24, -2.13, 41.94], [-2.23, -9.03, 41.89], [-3.63, -9.77, 41.11], [-0.82, -9.79, 41.11], [-5.66, -8.72, 40.48], [-2.22, -0.99, 39.81], [-4.26, -2.06, 39.17], [-0.19, -2.04, 39.18], [-5.66, -1.3, 38.4], [-5.68, -9.87, 38.35], [-2.24, -10.15, 37.83], [-0.51, -8.67, 37.3], [-3.95, -8.67, 37.3], [-5.66, -2.03, 36.77], [-2.21, -2.31, 36.25], [-2.23, -0.57, 36.2], [-3.63, -10.12, 35.43], [-0.82, -10.14, 35.43], [-5.66, -0.88, 34.8], [-2.22, -3.41, 34.17], [-4.26, -2.38, 33.45], [-0.22, -2.33, 33.38], [-5.67, -3.11, 32.7], [-5.6, -10.06, 32.57], [-2.16, -9.92, 32.2], [-0.42, -0.9, 31.47], [-3.88, -0.99, 31.58], [-5.6, -2.46, 31.02], [-2.09, -2.18, 30.22], [-2.26, -8.94, 30.73], [-3.68, -9.59, 29.92], [-0.8, -9.4, 29.82], [-5.58, -8.57, 28.99], [-2.22, -6.3, 50.81], [-4.17, -7.17, 50.44], [-0.28, -7.17, 50.45], [-5.66, -6.52, 49.75], [-5.66, -4.81, 49.53], [-2.22, -4.96, 49.14], [-0.45, -3.56, 48.63], [-3.99, -3.56, 48.63], [-5.66, -7.27, 48.11], [-2.22, -7.47, 47.64], [-2.22, -5.74, 47.51], [-3.62, -5.0, 46.75], [-0.82, -4.99, 46.75], [-5.66, -6.05, 46.18], [-2.23, -8.61, 45.49], [-4.26, -7.56, 44.86], [-0.2, -7.54, 44.85], [-5.67, -8.3, 44.08], [-5.64, -4.89, 44.03], [-2.22, -4.61, 43.52], [-0.5, -6.09, 42.98], [-3.94, -6.09, 42.99], [-5.67, -7.57, 42.45], [-2.24, -7.29, 41.94], [-2.23, -3.87, 41.89], [-3.63, -4.61, 41.11], [-0.82, -4.63, 41.11], [-5.66, -3.56, 40.48], [-2.22, -6.14, 39.81], [-4.26, -7.21, 39.17], [-0.19, -7.19, 39.18], [-5.66, -6.45, 38.4], [-5.68, -4.71, 38.35], [-2.24, -4.99, 37.83], [-0.51, -3.51, 37.3], [-3.95, -3.51, 37.3], [-5.66, -7.18, 36.77], [-2.21, -7.46, 36.25], [-2.23, -5.72, 36.2], [-3.63, -4.97, 35.43], [-0.82, -4.99, 35.43], [-5.66, -6.04, 34.8], [-2.21, -8.64, 34.16], [-4.24, -7.58, 33.5], [-0.15, -7.63, 33.5], [-5.62, -8.32, 32.68], [-5.7, -4.85, 32.71], [-2.25, -4.46, 32.12], [-0.54, -6.13, 31.79], [-3.95, -6.02, 31.8], [-5.63, -7.47, 31.1], [-2.32, -7.24, 30.95], [-2.16, -3.94, 30.45], [-3.54, -4.71, 29.65], [-0.72, -4.81, 29.89], [-5.66, -3.91, 29.26]], "relaxed_positions_A": [[-2.58, -5.15, 6.79], [-6.84, -6.88, 7.07], [-1.73, -6.87, 7.66], [-5.16, -6.87, 7.83], [-6.68, -6.87, 9.31], [-5.08, -5.15, 8.81], [-3.4, -6.87, 8.74], [-1.6, -5.15, 8.99], [-6.86, -5.15, 10.27], [-3.39, -5.15, 10.12], [-5.14, -5.15, 11.35], [-3.42, -6.87, 11.32], [-1.72, -5.16, 11.41], [-0.0, -6.87, 11.52], [-5.15, -6.87, 12.62], [-1.72, -6.87, 12.62], [-3.44, -3.44, 13.84], [-1.72, -5.15, 13.84], [0.0, -3.44, 13.84], [-5.15, -5.15, 13.84], [-3.44, -5.15, 15.05], [0.0, -5.15, 15.05], [-1.72, -5.15, 16.27], [0.0, -3.44, 16.27], [-5.15, -5.15, 16.27], [-3.44, -3.44, 16.27], [-1.72, -3.44, 17.48], [-5.15, -3.44, 17.48], [0.0, -6.87, 18.7], [-5.15, -5.15, 18.7], [-3.44, -6.87, 18.7], [-1.72, -5.15, 18.7], [0.0, -5.15, 19.91], [-3.44, -5.15, 19.91], [-5.15, -5.15, 21.13], [-3.44, -6.87, 21.13], [-1.72, -5.15, 21.13], [0.0, -6.87, 21.13], [-5.15, -6.87, 22.34], [-1.72, -6.87, 22.34], [-3.46, -6.87, 23.56], [-1.71, -5.18, 23.53], [-6.87, -6.88, 23.63], [-5.17, -5.16, 23.62], [-3.43, -5.14, 24.77], [-0.02, -5.16, 24.83], [-1.78, -4.87, 25.83], [-6.83, -6.9, 26.12], [-5.16, -5.22, 26.34], [-3.48, -6.88, 26.02], [-1.79, -7.05, 27.32], [-5.13, -6.89, 27.31], [-3.57, -6.42, 28.46], [-1.12, -5.41, 28.06], [-2.58, -1.72, 6.79], [-6.84, -3.44, 7.07], [-1.73, -3.43, 7.66], [-5.16, -3.44, 7.83], [-6.68, -3.44, 9.31], [-5.08, -1.72, 8.81], [-3.4, -3.44, 8.74], [-1.6, -1.72, 8.99], [-6.86, -1.72, 10.27], [-3.39, -1.72, 10.12], [-5.14, -1.72, 11.35], [-3.42, -3.44, 11.32], [-1.72, -1.72, 11.41], [-0.0, -3.44, 11.52], [-5.15, -3.44, 12.62], [-1.72, -3.44, 12.62], [-3.44, 0.0, 13.84], [-1.72, -1.72, 13.84], [0.0, 0.0, 13.84], [-5.15, -1.72, 13.84], [-3.44, -1.72, 15.05], [0.0, -1.72, 15.05], [-1.72, -1.72, 16.27], [0.0, 0.0, 16.27], [-5.15, -1.72, 16.27], [-3.44, 0.0, 16.27], [-1.72, 0.0, 17.48], [-5.15, 0.0, 17.48], [0.0, -3.44, 18.7], [-5.15, -1.72, 18.7], [-3.44, -3.44, 18.7], [-1.72, -1.72, 18.7], [0.0, -1.72, 19.91], [-3.44, -1.72, 19.91], [-5.15, -1.72, 21.13], [-3.44, -3.44, 21.13], [-1.72, -1.72, 21.13], [0.0, -3.44, 21.13], [-5.15, -3.44, 22.34], [-1.72, -3.44, 22.34], [-3.41, -3.43, 23.43], [-1.69, -1.71, 23.49], [-0.01, -3.44, 23.59], [-5.19, -1.7, 23.63], [-3.39, -1.69, 24.64], [-0.04, -1.72, 24.77], [-1.76, -1.76, 25.83], [-6.71, -3.38, 26.03], [-5.28, -1.67, 27.14], [-3.84, -3.29, 25.66], [-1.46, -3.56, 27.35], [-5.01, -3.47, 27.17], [-3.31, -3.85, 27.94], [-1.54, -1.82, 28.17], [-2.58, -8.59, 6.79], [-6.84, -0.0, 7.07], [-1.73, -10.31, 7.66], [-5.16, -10.31, 7.83], [-6.68, -10.31, 9.31], [-5.08, -8.59, 8.81], [-3.4, -10.31, 8.74], [-1.6, -8.59, 8.99], [-6.86, -8.59, 10.27], [-3.39, -8.59, 10.12], [-5.14, -8.59, 11.35], [-3.42, -0.0, 11.32], [-1.72, -8.59, 11.41], [-0.0, -0.0, 11.52], [-5.15, 0.0, 12.62], [-1.72, 0.0, 12.62], [-3.44, -6.87, 13.84], [-1.72, -8.59, 13.84], [0.0, -6.87, 13.84], [-5.15, -8.59, 13.84], [-3.44, -8.59, 15.05], [0.0, -8.59, 15.05], [-1.72, -8.59, 16.27], [-6.87, -6.87, 16.27], [-5.15, -8.59, 16.27], [-3.44, -6.87, 16.27], [-1.72, -6.87, 17.48], [-5.15, -6.87, 17.48], [0.0, 0.0, 18.7], [-5.15, -8.59, 18.7], [-3.44, 0.0, 18.7], [-1.72, -8.59, 18.7], [0.0, -8.59, 19.91], [-3.44, -8.59, 19.91], [-5.15, -8.59, 21.13], [-3.44, 0.0, 21.13], [-1.72, -8.59, 21.13], [0.0, 0.0, 21.13], [-5.15, 0.0, 22.34], [-1.72, 0.0, 22.34], [-3.43, -10.31, 23.51], [-1.72, -8.58, 23.51], [-0.01, -10.29, 23.6], [-5.17, -8.6, 23.6], [-3.45, -8.59, 24.77], [-0.03, -8.6, 24.81], [-1.78, -8.69, 25.8], [-6.77, -0.06, 26.06], [-5.14, -8.55, 26.17], [-3.66, -0.1, 25.9], [-1.86, -0.2, 27.17], [-5.17, -10.16, 27.24], [-3.61, -0.12, 28.31], [-1.57, -8.82, 28.06], [-2.2, -1.13, 50.81], [-4.14, -2.0, 50.45], [-0.25, -2.0, 50.45], [-5.63, -1.36, 49.75], [-5.63, -9.95, 49.53], [-2.2, -10.11, 49.14], [-0.43, -8.71, 48.63], [-3.96, -8.7, 48.63], [-5.63, -2.11, 48.12], [-2.2, -2.31, 47.64], [-2.19, -0.58, 47.51], [-3.59, -10.14, 46.75], [-0.8, -10.14, 46.75], [-5.63, -0.89, 46.18], [-2.2, -3.45, 45.5], [-4.24, -2.4, 44.87], [-0.17, -2.37, 44.86], [-5.64, -3.13, 44.09], [-5.62, -10.03, 44.04], [-2.19, -9.75, 43.52], [-0.48, -0.92, 42.99], [-3.92, -0.92, 42.99], [-5.64, -2.4, 42.46], [-2.22, -2.12, 41.94], [-2.2, -9.02, 41.89], [-3.6, -9.76, 41.12], [-0.8, -9.77, 41.12], [-5.63, -8.71, 40.49], [-2.2, -0.97, 39.81], [-4.23, -2.04, 39.18], [-0.17, -2.02, 39.19], [-5.64, -1.29, 38.4], [-5.65, -9.86, 38.36], [-2.21, -10.14, 37.84], [-0.48, -8.65, 37.31], [-3.92, -8.65, 37.31], [-5.63, -2.02, 36.78], [-2.19, -2.3, 36.26], [-2.2, -0.56, 36.21], [-3.6, -10.11, 35.44], [-0.8, -10.13, 35.43], [-5.64, -0.87, 34.8], [-2.2, -3.39, 34.14], [-4.24, -2.37, 33.49], [-0.19, -2.32, 33.43], [-5.66, -3.11, 32.73], [-5.57, -10.06, 32.61], [-2.15, -9.95, 32.23], [-0.4, -0.9, 31.47], [-3.86, -1.0, 31.56], [-5.59, -2.47, 31.05], [-2.07, -2.19, 30.3], [-2.24, -8.95, 30.77], [-3.66, -9.58, 29.94], [-0.78, -9.4, 29.86], [-5.58, -8.56, 28.99], [-2.2, -6.29, 50.81], [-4.14, -7.16, 50.45], [-0.25, -7.15, 50.45], [-5.63, -6.51, 49.75], [-5.63, -4.8, 49.53], [-2.2, -4.95, 49.14], [-0.43, -3.55, 48.63], [-3.96, -3.55, 48.63], [-5.63, -7.26, 48.12], [-2.2, -7.46, 47.64], [-2.19, -5.73, 47.51], [-3.59, -4.99, 46.75], [-0.8, -4.98, 46.75], [-5.63, -6.04, 46.18], [-2.2, -8.6, 45.5], [-4.24, -7.55, 44.87], [-0.17, -7.53, 44.86], [-5.64, -8.29, 44.09], [-5.62, -4.87, 44.04], [-2.19, -4.59, 43.52], [-0.48, -6.07, 42.99], [-3.92, -6.08, 42.99], [-5.64, -7.56, 42.46], [-2.22, -7.28, 41.94], [-2.2, -3.86, 41.89], [-3.6, -4.6, 41.12], [-0.8, -4.62, 41.12], [-5.63, -3.55, 40.49], [-2.2, -6.13, 39.81], [-4.23, -7.2, 39.18], [-0.17, -7.18, 39.19], [-5.64, -6.44, 38.4], [-5.65, -4.7, 38.36], [-2.21, -4.98, 37.84], [-0.48, -3.5, 37.31], [-3.92, -3.5, 37.31], [-5.63, -7.17, 36.78], [-2.19, -7.45, 36.26], [-2.2, -5.71, 36.21], [-3.6, -4.95, 35.44], [-0.8, -4.97, 35.43], [-5.64, -6.02, 34.8], [-2.19, -8.63, 34.12], [-4.23, -7.56, 33.55], [-0.12, -7.63, 33.56], [-5.59, -8.32, 32.71], [-5.68, -4.85, 32.76], [-2.24, -4.48, 32.15], [-0.52, -6.13, 31.82], [-3.95, -6.01, 31.78], [-5.62, -7.47, 31.14], [-2.29, -7.28, 31.1], [-2.13, -3.95, 30.47], [-3.53, -4.71, 29.68], [-0.69, -4.84, 29.94], [-5.66, -3.89, 29.25]], "largest_force_eV_per_A": 0.054}, "notes_on_the_results": {"warnings": ["LiZnN's bare levels, and so the dipole, are those of its partly filled plane, and may be far from a real surface's. So may the line-up, where the crystals hardly bond.", "The crystals have begun to react or mix, and the values include that. These atoms have lost at least half of their shortest bonds to their own crystal, and are bonded to the other: 1 Li of LiZnN (from N to Ca).", "Alone, the slab of LiZnN has rearranged, moving an atom of Li by 2.2 Å. Its bare levels are that slab's, and the work is measured against it."]}, "run_times": ["structure search with the learned potential PET-MAD and D3 (274 atoms): 946 s on 16 vCPUs (AMD EPYC).", "r²SCAN+rVV10 potentials and edges of a bulk crystal in our DFT code, 2 runs (3 to 28 atoms): 3 to 8 s each on 16 vCPUs (AMD EPYC).", "HSE06 band edges of a bulk crystal in our DFT code (3 atoms): 5 s on 16 vCPUs (AMD EPYC).", "HSE06 band edges of a bulk crystal in our DFT code (28 atoms): 22 s on 60 vCPUs (AMD EPYC).", "r²SCAN+rVV10 relaxation of a slab in our DFT code, 3 runs (112 to 274 atoms): 94 to 1,294 s each on 16 vCPUs (AMD EPYC, Intel Xeon).", "r²SCAN+rVV10 single point of a slab in our DFT code, 3 runs (112 to 274 atoms): 84 to 358 s each on 16 vCPUs (AMD EPYC)."]}